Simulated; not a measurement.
{"material": "P4₂/nmc Zn₃P₂(100) on Fm-3m SrF₂(110)", "family": "junctions of semiconductors and insulators", "design": {"substrate": "SrF2", "film": "Zn3P2", "fit": 1}, "method": "One abrupt interface between two stoichiometric slabs in vacuum, at 0 K, with the film strained to the substrate. Indices are on the axes of each space group's standard setting. Each crystal was relaxed beforehand in r²SCAN+rVV10 in VASP. The learned potential PET-MAD ranked its faces and endings, and with D3 chose the arrangement, and but for magnetic metals and some other magnets set the film's thinning and inner displacements and each slab's far face, which DFT holds as they are. r²SCAN+rVV10 in our DFT code (PAW, 480 eV, dipole correction) relaxed up to 6 Å on each side of the interface, and the same atoms of each slab alone, for up to three pairs of endings. The values are those of the pair with the highest work of separation less the cost of its two cuts, which is the potential's less what the bare slabs gain in DFT. Band edges are those of the unstrained bulk crystals in HSE06, plus any spin–orbit shift from r²SCAN in VASP, lined up by the atoms' potentials in each slab's middle, and followed to the interface along any field there.", "check_against_measurements": {"summary": "The valence offsets were compared with published measurements on 103 pairs, whatever face was measured, and the conduction offsets on 40, many of them derived from measured gaps. They were 0.91 and 0.93 eV off (root mean square). Half of the valence offsets were within 0.38 eV, but 19 missed by over 1 eV, and the worst by 3.9 eV. Sorted afterwards, those with a face that is said to be made neutral by a partly filled plane, or with a warning of a field, did no better than predicting no change, and those with a gap of over 6 eV were about 1.2 eV off. The work and the dipole are unchecked. About a fifth of the library was added after this comparison: most of its magnets, ordered alloys and semimetals, every crystal of over 24 atoms, and those with Pr, Nd or a noble gas.", "properties": {"valence offset": {"bar": "missed, with a mean error in a change of 0.92 eV, against a bar of 0.35 and 1.76 for predicting no change", "least_change_taken_as_resolved": "0.95 eV"}, "conduction offset": {"bar": "missed, with a mean error in a change of 0.70 eV, against a bar of 0.35 and 1.42 for predicting no change", "least_change_taken_as_resolved": "0.95 eV"}}}, "known_limit": "Our DFT code often warns that a k-mesh, which is shifted off Γ, lacks the crystal's symmetry. For 107 bulk crystals with that warning, the HSE06 gaps were within 0.1 eV of VASP's. Its effect on the slabs is untested.", "warnings": ["Only those faces of Zn₃P₂ that have small cells were tried, so it may have one of lower energy.", "Nothing tests how far the two crystals would react in time, or whether this interface could be grown. Other faces, endings or oxygen contents can give very different values."], "caution": "Some of these results are doubtful; see the notes after them.", "substrate": {"formula": "SrF2", "space_group": "Fm-3m", "lattice_lengths_A": [5.774, 5.774, 5.774], "face": "(110)", "cells_in_the_ending": 1, "outer_planes_before_relaxing": "SrF₂, SrF₂ at 2.0 Å", "on_the_relaxed_bare_face": "each element's outermost atom lies at a depth of 0.0 Å for F and 0.1 Å for Sr", "hse06_gap_eV": 9.07, "r2scan_rvv10_gap_without_spin_orbit_coupling_eV": 7.5, "spin_orbit_coupling_included": true, "bare_ionisation_energy_eV": 8.59, "bare_electron_affinity_eV": -0.48}, "film": {"formula": "Zn3P2", "space_group": "P4_2/nmc", "lattice_lengths_A": [7.996, 7.996, 11.306], "face": "(100)", "cells_in_the_ending": 1, "outer_planes_before_relaxing": "Zn₄P₄, Zn₂ at 0.5 Å, Zn₆P₄ at 2.3 Å", "on_the_relaxed_bare_face": "each element's outermost atom lies at a depth of 0.0 Å for P and 0.2 Å for Zn", "note": "The lattice lengths are the unstrained crystal's, and the bare levels the strained film's.", "hse06_gap_eV": 1.17, "r2scan_rvv10_gap_without_spin_orbit_coupling_eV": 0.67, "spin_orbit_coupling_included": true, "bare_ionisation_energy_eV": 5.18, "bare_electron_affinity_eV": 4.01}, "fit": "1 cell of Zn₃P₂(100) on 4 of SrF₂(110), with [010] along [1-10], in 94.3 Å² and 228 atoms; the film is strained by +2.1% and +2.1% in the plane and −1.3% along its normal", "values": {"valence_offset_eV": 5.86, "conduction_offset_eV": -2.04, "work_of_separation_J_per_m2": 0.79, "shortest_distance_across_A": 2.03, "interface_dipole_eV": 2.45, "alignment": "straddling (type I), with the lower conduction edge in Zn₃P₂ and the higher valence edge in Zn₃P₂"}, "standard_errors": {"work_of_separation_J_per_m2": 0.01, "valence_offset_eV": 0.09, "conduction_offset_eV": 0.09, "interface_dipole_eV": 0.07, "shortest_distance_across_A": 0.01}, "definitions": {"valence_offset_eV": "The film's valence edge less the substrate's.", "conduction_offset_eV": "The film's conduction edge less the substrate's.", "work_of_separation_J_per_m2": "The energy to part the interface into two relaxed slabs, with the film still strained.", "shortest_distance_across_A": "The shortest distance between an atom of the substrate and one of the film.", "interface_dipole_eV": "How far joining raises the film's levels against the substrate's, from where a common vacuum level puts them.", "standard_errors": "Rough allowances for tied endings, a field in a slab, charge in r²SCAN's bands or a semimetal's gap on the k-mesh. They aren't statistical, and leave out the method's own error."}, "search": ["the learned potential PET-MAD, with D3's dispersion, relaxed 30 placings of 3 pairs of endings, and has a work of separation of 0.88 J/m² for this one", "SrF₂ ends, before relaxing and in one cell of its face, in SrF₂, SrF₂ at 2.0 Å", "Zn₃P₂ ends, before relaxing and in one cell of its face, in Zn₄P₄, Zn₂ at 0.5 Å, Zn₆P₄ at 2.3 Å"], "other_endings": ["in the same DFT with Zn₃P₂ ending in Zn₆P₄, Zn₄P₄ at 1.9 Å, Zn₂ at 2.3 Å, which ranks 0.02 J/m² behind: valence offset +6.05 eV, conduction offset −1.85 eV, dipole +2.58 eV and work of separation 0.77 J/m², with a bare ionisation energy of 5.12 eV for Zn₃P₂ and Zn–F nearest across (its joined cell's furthest atom, of Zn, moved 1.22 Å; less sure, for a rearranged joined cell)", "in the same DFT with Zn₃P₂ ending in Zn₃P₂, Zn₆P₄ at 2.0 Å (the cut goes through a plane of Zn₆P₄, and leaves it partly filled, with Zn₃P₂), which ranks 0.30 J/m² behind: valence offset +4.37 eV, conduction offset −3.53 eV, dipole +1.14 eV and work of separation 0.46 J/m², with a bare ionisation energy of 5.37 eV for Zn₃P₂ and Zn–F nearest across (its joined cell's furthest atom, of Zn, moved 0.51 Å)", "another pair of endings ties with the first, in this ranking or in the potential's alone, so its values could have come first"], "bonding": "shortest distance across 2.03 Å (Zn–F, the film's atom first); contacts within 1.17 times their covalent radii and 0.7 Å of both atoms' shortest: Zn–F 3.2 per nm² at 2.03–2.06 Å, P–Sr 3.2 per nm² at 3.42–3.53 Å", "structure": {"cell_A": [[8.165, 0.0, 0.0], [0.0, 11.548, 0.0], [0.0, 0.0, 53.76]], "symbols": "Sr F F Sr F F Sr F F Sr F F Sr F F Sr F F Sr F F Sr F F Sr F F Sr F F Sr F F Sr F F Sr F F Sr F F Sr F F Sr F F Sr F F Sr F F Sr F F Sr F F Sr F F Sr F F Sr F F Sr F F Sr F F Sr F F Sr F F Sr F F Sr F F Sr F F Sr F F Sr F F Sr F F Sr F F Sr F F Sr F F Zn Zn Zn Zn Zn Zn P P P P Zn Zn P P Zn Zn P P Zn Zn Zn Zn Zn Zn Zn Zn P P P P Zn Zn P P Zn Zn P P Zn Zn Zn Zn Zn Zn Zn Zn P P P P Zn Zn P P Zn Zn P P Zn Zn Zn Zn Zn Zn Zn Zn P P P P Zn Zn P P Zn Zn P P Zn Zn Zn Zn Zn Zn Zn Zn P P P P Zn Zn P P Zn Zn P P Zn Zn Zn Zn Zn Zn Zn Zn P P P P Zn Zn P P Zn Zn P P Zn Zn", "substrate_atoms": 108, "positions_from_the_learned_potential_A": [[8.17, 11.55, 6.86], [2.04, 1.35, 6.73], [2.04, 4.42, 6.72], [2.04, 2.89, 8.68], [0.0, 4.33, 8.77], [0.0, 1.45, 8.77], [8.16, 0.0, 10.8], [2.04, 1.45, 10.77], [2.04, 4.33, 10.77], [2.04, 2.89, 12.83], [0.0, 4.33, 12.83], [0.0, 1.44, 12.83], [0.0, 0.0, 14.87], [2.04, 1.44, 14.87], [2.04, 4.33, 14.87], [2.04, 2.89, 16.91], [0.0, 4.33, 16.91], [0.0, 1.44, 16.91], [8.15, 0.01, 18.92], [2.04, 1.44, 18.99], [2.04, 4.33, 18.96], [2.04, 2.88, 20.99], [0.03, 4.33, 20.97], [8.12, 1.44, 21.0], [0.04, 0.08, 22.98], [2.04, 1.3, 22.85], [2.04, 4.52, 23.02], [8.17, 5.77, 6.86], [2.04, 7.13, 6.73], [2.04, 10.19, 6.72], [2.04, 8.66, 8.68], [0.0, 10.1, 8.77], [0.0, 7.22, 8.77], [8.16, 5.77, 10.8], [2.04, 7.22, 10.77], [2.04, 10.1, 10.77], [2.04, 8.66, 12.83], [0.0, 10.1, 12.83], [0.0, 7.22, 12.83], [0.0, 5.77, 14.87], [2.04, 7.22, 14.87], [2.04, 10.1, 14.87], [2.04, 8.66, 16.91], [0.0, 10.1, 16.91], [0.0, 7.22, 16.91], [8.16, 5.77, 18.92], [2.04, 7.21, 18.97], [2.04, 10.11, 18.97], [2.04, 8.66, 20.93], [8.16, 10.11, 21.05], [8.14, 7.21, 21.03], [8.12, 5.7, 22.94], [2.04, 7.21, 22.98], [2.05, 10.09, 23.04], [4.08, 11.55, 6.86], [6.13, 1.35, 6.73], [6.13, 4.42, 6.72], [6.12, 2.89, 8.68], [4.08, 4.33, 8.77], [4.08, 1.45, 8.77], [4.08, 0.0, 10.8], [6.12, 1.45, 10.77], [6.12, 4.33, 10.77], [6.12, 2.89, 12.83], [4.08, 4.33, 12.83], [4.08, 1.44, 12.83], [4.08, 0.0, 14.87], [6.12, 1.44, 14.87], [6.12, 4.33, 14.87], [6.12, 2.89, 16.91], [4.08, 4.33, 16.91], [4.08, 1.44, 16.91], [4.09, 0.01, 18.92], [6.12, 1.44, 18.96], [6.12, 4.33, 18.98], [6.13, 2.89, 21.02], [4.05, 4.33, 20.97], [4.13, 1.44, 20.99], [4.04, 0.08, 22.98], [6.12, 1.34, 23.13], [6.13, 4.43, 22.87], [4.08, 5.77, 6.86], [6.13, 7.13, 6.73], [6.13, 10.19, 6.72], [6.12, 8.66, 8.68], [4.08, 10.1, 8.77], [4.08, 7.22, 8.77], [4.08, 5.77, 10.8], [6.12, 7.22, 10.77], [6.12, 10.1, 10.77], [6.12, 8.66, 12.83], [4.08, 10.1, 12.83], [4.08, 7.22, 12.83], [4.08, 5.77, 14.87], [6.12, 7.22, 14.87], [6.12, 10.1, 14.87], [6.12, 8.66, 16.91], [4.08, 10.1, 16.91], [4.08, 7.22, 16.91], [4.09, 5.77, 18.92], [6.12, 7.23, 19.0], [6.13, 10.09, 19.01], [6.13, 8.67, 21.04], [4.09, 10.11, 21.05], [4.11, 7.22, 21.03], [4.13, 5.7, 22.95], [6.13, 7.1, 23.17], [6.13, 10.24, 23.16], [4.93, 4.17, 46.1], [7.85, 4.54, 46.36], [8.11, 0.87, 46.5], [4.01, 0.82, 46.48], [0.9, 7.08, 46.0], [3.79, 6.72, 46.32], [1.97, 5.38, 46.97], [1.97, 11.48, 46.88], [6.07, 11.5, 46.86], [6.03, 5.89, 47.04], [2.04, 9.8, 45.31], [5.99, 9.7, 45.45], [4.06, 2.66, 44.72], [8.12, 2.77, 44.86], [2.13, 4.27, 44.82], [6.28, 6.85, 44.87], [4.02, 8.53, 44.83], [8.06, 8.64, 44.74], [1.94, 1.29, 44.73], [6.13, 1.24, 44.68], [3.78, 7.19, 42.83], [0.33, 7.22, 42.79], [0.01, 10.3, 42.78], [4.09, 10.25, 42.82], [7.81, 4.04, 42.85], [4.46, 4.03, 42.81], [6.1, 5.7, 42.86], [6.12, 11.4, 42.78], [2.05, 11.41, 42.83], [2.02, 5.58, 42.87], [6.11, 1.54, 41.14], [2.04, 1.47, 41.14], [4.1, 8.56, 40.89], [8.13, 8.56, 40.88], [6.12, 6.93, 40.89], [2.02, 4.42, 40.85], [4.05, 2.79, 40.85], [0.01, 2.78, 40.85], [6.11, 9.88, 40.61], [2.03, 9.82, 40.61], [4.37, 4.14, 38.9], [7.85, 4.13, 38.9], [0.01, 1.11, 38.9], [4.06, 1.12, 38.9], [0.31, 7.29, 38.9], [3.76, 7.29, 38.9], [2.04, 5.67, 38.9], [2.04, 11.47, 38.9], [6.12, 11.53, 38.9], [6.12, 5.75, 38.9], [2.03, 9.81, 37.19], [6.12, 9.89, 37.19], [4.05, 2.79, 36.94], [0.01, 2.78, 36.94], [2.02, 4.41, 36.95], [6.12, 6.93, 36.9], [4.1, 8.56, 36.91], [8.13, 8.56, 36.91], [2.04, 1.47, 36.66], [6.11, 1.53, 36.66], [3.77, 7.22, 34.96], [0.3, 7.22, 34.95], [8.14, 10.24, 34.95], [4.09, 10.23, 34.95], [7.83, 4.06, 34.95], [4.39, 4.07, 34.96], [6.12, 5.68, 34.95], [6.11, 11.43, 34.95], [2.03, 11.37, 34.95], [2.03, 5.6, 34.96], [6.11, 1.54, 33.25], [2.04, 1.47, 33.25], [4.1, 8.56, 33.0], [8.13, 8.56, 32.99], [6.12, 6.93, 33.0], [2.02, 4.42, 32.96], [4.05, 2.79, 32.96], [0.01, 2.78, 32.96], [6.11, 9.88, 32.72], [2.03, 9.82, 32.72], [4.37, 4.14, 31.01], [7.85, 4.13, 31.01], [0.01, 1.11, 31.01], [4.06, 1.12, 31.01], [0.31, 7.29, 31.01], [3.76, 7.29, 31.01], [2.04, 5.67, 31.01], [2.04, 11.47, 31.01], [6.12, 11.53, 31.01], [6.12, 5.75, 31.01], [2.05, 9.85, 29.24], [6.12, 9.87, 29.33], [4.04, 2.81, 29.11], [0.03, 2.8, 29.1], [2.03, 4.49, 28.96], [6.15, 6.87, 28.96], [4.13, 8.58, 29.09], [8.11, 8.58, 29.09], [2.04, 1.48, 28.83], [6.11, 1.6, 28.73], [3.8, 7.18, 27.24], [0.31, 7.2, 27.23], [8.14, 10.31, 27.09], [4.1, 10.3, 27.09], [7.8, 3.94, 27.06], [4.44, 3.94, 27.06], [6.12, 5.62, 26.95], [6.12, 0.03, 26.89], [2.04, 11.35, 27.18], [2.04, 5.67, 26.93], [6.12, 1.96, 25.22], [2.04, 1.61, 25.78], [4.14, 8.59, 25.33], [8.11, 8.59, 25.33], [6.13, 7.23, 25.27], [2.04, 4.19, 25.1], [3.95, 2.79, 25.1], [0.13, 2.79, 25.1], [6.12, 9.87, 25.15], [2.04, 8.62, 24.42]], "relaxed_positions_A": [[8.17, 11.55, 6.86], [2.04, 1.35, 6.73], [2.04, 4.42, 6.72], [2.04, 2.89, 8.68], [0.0, 4.33, 8.77], [0.0, 1.45, 8.77], [8.16, 0.0, 10.8], [2.04, 1.45, 10.77], [2.04, 4.33, 10.77], [2.04, 2.89, 12.83], [0.0, 4.33, 12.83], [0.0, 1.44, 12.83], [0.0, 0.0, 14.87], [2.04, 1.44, 14.87], [2.04, 4.33, 14.87], [2.04, 2.89, 16.91], [0.0, 4.33, 16.91], [0.0, 1.44, 16.91], [8.16, 0.0, 18.94], [2.04, 1.43, 18.95], [2.04, 4.34, 18.93], [2.04, 2.89, 21.0], [0.02, 4.32, 20.94], [8.14, 1.44, 20.95], [0.03, 0.08, 22.97], [2.04, 1.27, 22.81], [2.04, 4.5, 22.95], [8.17, 5.77, 6.86], [2.04, 7.13, 6.73], [2.04, 10.19, 6.72], [2.04, 8.66, 8.68], [0.0, 10.1, 8.77], [0.0, 7.22, 8.77], [8.16, 5.77, 10.8], [2.04, 7.22, 10.77], [2.04, 10.1, 10.77], [2.04, 8.66, 12.83], [0.0, 10.1, 12.83], [0.0, 7.22, 12.83], [0.0, 5.77, 14.87], [2.04, 7.22, 14.87], [2.04, 10.1, 14.87], [2.04, 8.66, 16.91], [0.0, 10.1, 16.91], [0.0, 7.22, 16.91], [8.16, 5.77, 18.94], [2.04, 7.22, 18.95], [2.04, 10.1, 18.95], [2.04, 8.65, 20.93], [8.16, 10.11, 21.02], [8.15, 7.21, 21.01], [8.13, 5.68, 22.96], [2.04, 7.2, 22.96], [2.04, 10.09, 23.0], [4.08, 11.55, 6.86], [6.13, 1.35, 6.73], [6.13, 4.42, 6.72], [6.12, 2.89, 8.68], [4.08, 4.33, 8.77], [4.08, 1.45, 8.77], [4.08, 0.0, 10.8], [6.12, 1.45, 10.77], [6.12, 4.33, 10.77], [6.12, 2.89, 12.83], [4.08, 4.33, 12.83], [4.08, 1.44, 12.83], [4.08, 0.0, 14.87], [6.12, 1.44, 14.87], [6.12, 4.33, 14.87], [6.12, 2.89, 16.91], [4.08, 4.33, 16.91], [4.08, 1.44, 16.91], [4.09, 0.0, 18.94], [6.12, 1.43, 18.93], [6.12, 4.33, 18.95], [6.12, 2.88, 21.02], [4.06, 4.32, 20.94], [4.11, 1.44, 20.95], [4.05, 0.08, 22.97], [6.12, 1.33, 23.0], [6.12, 4.46, 22.81], [4.08, 5.77, 6.86], [6.13, 7.13, 6.73], [6.13, 10.19, 6.72], [6.12, 8.66, 8.68], [4.08, 10.1, 8.77], [4.08, 7.22, 8.77], [4.08, 5.77, 10.8], [6.12, 7.22, 10.77], [6.12, 10.1, 10.77], [6.12, 8.66, 12.83], [4.08, 10.1, 12.83], [4.08, 7.22, 12.83], [4.08, 5.77, 14.87], [6.12, 7.22, 14.87], [6.12, 10.1, 14.87], [6.12, 8.66, 16.91], [4.08, 10.1, 16.91], [4.08, 7.22, 16.91], [4.09, 5.77, 18.94], [6.12, 7.23, 18.98], [6.12, 10.08, 18.99], [6.12, 8.66, 21.06], [4.09, 10.11, 21.02], [4.1, 7.21, 21.01], [4.11, 5.68, 22.96], [6.12, 7.11, 23.12], [6.12, 10.22, 23.12], [4.94, 4.19, 46.12], [7.86, 4.56, 46.37], [8.12, 0.89, 46.51], [4.02, 0.84, 46.49], [0.9, 7.1, 46.01], [3.79, 6.74, 46.33], [1.97, 5.4, 46.98], [1.98, 11.5, 46.89], [6.07, 11.52, 46.87], [6.04, 5.91, 47.05], [2.05, 9.82, 45.32], [5.99, 9.72, 45.46], [4.06, 2.68, 44.74], [8.12, 2.79, 44.87], [2.13, 4.29, 44.83], [6.28, 6.87, 44.89], [4.02, 8.55, 44.84], [8.07, 8.66, 44.76], [1.95, 1.32, 44.74], [6.13, 1.26, 44.69], [3.78, 7.21, 42.84], [0.33, 7.24, 42.8], [0.01, 10.32, 42.79], [4.09, 10.28, 42.83], [7.82, 4.06, 42.86], [4.46, 4.05, 42.83], [6.11, 5.72, 42.87], [6.13, 11.42, 42.79], [2.05, 11.43, 42.84], [2.02, 5.6, 42.88], [6.12, 1.56, 41.15], [2.04, 1.49, 41.15], [4.1, 8.58, 40.9], [8.14, 8.58, 40.9], [6.13, 6.95, 40.9], [2.03, 4.44, 40.87], [4.06, 2.81, 40.87], [0.02, 2.8, 40.87], [6.12, 9.9, 40.62], [2.04, 9.84, 40.62], [4.38, 4.16, 38.91], [7.86, 4.15, 38.91], [0.02, 1.13, 38.91], [4.06, 1.14, 38.92], [0.31, 7.31, 38.91], [3.76, 7.31, 38.91], [2.04, 5.69, 38.91], [2.04, 11.49, 38.91], [6.12, 11.55, 38.91], [6.13, 5.77, 38.91], [2.04, 9.83, 37.2], [6.12, 9.91, 37.2], [4.06, 2.81, 36.96], [0.02, 2.8, 36.95], [2.03, 4.43, 36.96], [6.13, 6.95, 36.92], [4.11, 8.58, 36.92], [8.14, 8.59, 36.92], [2.04, 1.49, 36.67], [6.12, 1.55, 36.67], [3.77, 7.24, 34.97], [0.3, 7.24, 34.96], [8.14, 10.26, 34.96], [4.09, 10.25, 34.96], [7.84, 4.08, 34.97], [4.39, 4.09, 34.97], [6.12, 5.7, 34.96], [6.12, 11.45, 34.96], [2.04, 11.39, 34.96], [2.03, 5.62, 34.97], [6.12, 1.56, 33.26], [2.04, 1.49, 33.26], [4.1, 8.58, 33.01], [8.14, 8.58, 33.01], [6.13, 6.95, 33.01], [2.03, 4.44, 32.98], [4.06, 2.81, 32.98], [0.02, 2.8, 32.98], [6.12, 9.9, 32.73], [2.04, 9.84, 32.73], [4.38, 4.16, 31.02], [7.86, 4.15, 31.02], [0.02, 1.13, 31.02], [4.06, 1.14, 31.03], [0.31, 7.31, 31.02], [3.76, 7.31, 31.02], [2.04, 5.69, 31.02], [2.04, 11.49, 31.02], [6.12, 11.55, 31.02], [6.13, 5.77, 31.02], [2.04, 9.86, 29.28], [6.12, 9.86, 29.38], [4.05, 2.83, 29.09], [0.02, 2.83, 29.09], [2.03, 4.53, 28.98], [6.14, 6.86, 28.96], [4.13, 8.6, 29.1], [8.12, 8.61, 29.1], [2.04, 1.51, 28.82], [6.12, 1.61, 28.77], [3.81, 7.23, 27.22], [0.28, 7.24, 27.21], [8.15, 10.32, 27.06], [4.09, 10.32, 27.06], [7.8, 3.94, 27.02], [4.45, 3.94, 27.02], [6.12, 5.64, 26.93], [6.12, 0.04, 26.91], [2.04, 11.4, 27.16], [2.04, 5.73, 26.96], [6.12, 1.96, 25.37], [2.04, 1.62, 25.71], [4.14, 8.61, 25.29], [8.1, 8.61, 25.29], [6.13, 7.25, 25.25], [2.04, 4.19, 25.23], [3.97, 2.82, 25.02], [0.11, 2.81, 25.02], [6.12, 9.89, 25.15], [2.04, 8.63, 24.41]], "largest_force_eV_per_A": 0.067}, "notes_on_the_results": {"warnings": ["The joined cell has rearranged, moving an atom of Zn in Zn₃P₂ by 1.3 Å, and another search could end elsewhere."]}, "run_times": ["structure search with the learned potential PET-MAD and D3 (228 atoms): 700 s on 16 vCPUs (AMD EPYC).", "r²SCAN+rVV10 potentials and edges of a bulk crystal in our DFT code, 2 runs (3 to 40 atoms): 8 to 21 s each on 16 vCPUs (AMD EPYC, Intel Xeon).", "HSE06 band edges of a bulk crystal in our DFT code (3 atoms): 9 s on 16 vCPUs (Intel Xeon).", "HSE06 band edges of a bulk crystal in our DFT code (40 atoms): 12 s on 60 vCPUs (AMD EPYC).", "r²SCAN+rVV10 relaxation of a slab in our DFT code, 7 runs (108 to 228 atoms): 48 to 1,373 s each on 16 vCPUs (AMD EPYC, Intel Xeon).", "r²SCAN+rVV10 single point of a slab in our DFT code, 7 runs (108 to 228 atoms): 62 to 739 s each on 16 vCPUs (AMD EPYC, Intel Xeon)."]}